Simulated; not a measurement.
{"formula": "V3S", "space_group": "P4_2/nbc", "property": "orbital make-up of the electronic states", "method": {"name": "r²SCAN, with Löwdin's projections of the states", "program": "our DFT code", "known_error": "In our tests on 61 crystals, our DFT code and VASP agreed within 0.05 eV on a centre and 1 point on a share nine times in ten, but another choice of orbitals often changes a share by 10 to 60% of itself, and typically moves a centre by 0.1 eV, or by 0.3 for an early metal's d and 0.7 for a metal's p."}, "notes": ["Our DFT code projects the states on free atoms' orbitals, made orthogonal by Löwdin's method, and our own script averages over energy, so counts and shares are approximate.", "A shell's centre is the mean energy of the middle 80% of its filled states, over all its element's atoms, and its marks are the means around their 10% and 90% points. Its count includes its share of the bonds, so a formally empty shell has one too.", "Energies are from the Fermi level, and states are counted down to −17 eV. A shell may have gaps between its marks, so its centre is a mean and needn't be a level. Weight in a distant band can pull a mark far out, and the centre too.", "Densities of states are of both spins, and are converged to about 5%, except beside narrow peaks and in dips. Those at the Fermi level are averaged over about 0.1 eV, so beside a steep edge they take in its tail.", "The rest of the states lies in shells that aren't named, such as most elements' outer s, or in no orbital, as between the atoms. Most metals' empty p shells aren't projected on, so their neighbours' counts and shares take in part of that weight."], "structure": {"origin_choice": 2, "cell": {"a": 9.274, "c": 4.626}, "sites": [["V", "8h", 0.6027, 0.25, 0], ["V", "8j", 0.047, 0.047, 0.25], ["V", "8j", 0.6603, 0.6603, 0.25], ["S", "8i", 0.5409, 0.25, 0.5]], "relaxed_in": "r²SCAN", "starting_structure": "a guess, made by putting other elements into another crystal's structure, and relaxing or resizing it with learned potentials"}, "values": {"filled_shells": {"V 3d": {"electrons_per_atom": 4.1, "centre_eV": -1.99, "lower_mark_eV": -5.4, "upper_mark_eV": -0.5}, "S 3p": {"electrons_per_atom": 4.4, "centre_eV": -7.1, "lower_mark_eV": -8.3, "upper_mark_eV": -5.5}}, "states_at_the_fermi_level_per_eV_per_atom": 0.63, "mean_states_per_eV_per_atom_in_ranges_from_the_fermi_level": {"−1.5 to 0 eV": 0.82, "−0.3 to 0 eV": 0.55, "0 to 0.3 eV": 0.79, "0 to 1.5 eV": 1.1}, "shares_at_the_fermi_level_percent": {"V 3d": 92, "S 3p": 2, "the rest": 6}, "states_at_the_fermi_level_per_eV_per_atom_of_its_element": {"V 3d": 0.77, "S 3p": 0.05}}, "ground_state": {"method": "r²SCAN", "program": "our DFT code", "energy_above_hull_meV_per_atom": 32, "magnetic_order": "none"}, "notes_on_the_results": {"notes": ["Within 1.5 eV of the Fermi level the density of states, per eV and atom and averaged over about 0.1 eV, is highest (1.46) at +1.30 eV. Within 1.5 eV of the Fermi level it is lowest (0.55) at −0.15 eV.", "The remaining notes are on the crystal's structure and ground state.", "The crystal's relaxation began in space group P4_2/n with 32 atoms in the primitive cell, and ended within 0.03 Å of the higher symmetry of space group P4_2/nbc."]}, "run_times": {"this_property": ["Our DFT code, r²SCAN single point with density of states (32 atoms, 128 k-points, 686-point k-mesh for the density of states): 2.1 min on 16 vCPUs (Intel Xeon)."]}}